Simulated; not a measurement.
{"formula": "Ba3AgBiO6", "space_group": "R-3c", "property": "elastic stiffness", "method": {"name": "r²SCAN, from the stresses under strains of about 1% with the atoms relaxed, at 0 K", "program": "dft", "known_error": "In our tests of r²SCAN on semiconductors and insulators without moments, the bulk modulus was typically 6% from the measured one (167 crystals), and the shear modulus 4%, mostly too high (57)."}, "notes": ["The constants are the independent ones, in Voigt's notation, with x along a and y in the plane of a and b.", "The first three moduli are a polycrystal's, as Hill's means of Reuss's and Voigt's bounds, and they give the sound speeds and the Debye temperature. The hydrostatic bulk modulus is a single crystal's, in the limit of zero pressure. The minimum conductivity is Cahill's estimate of what vibrations alone would carry in the same solid fully disordered, at high temperature, and isn't the crystal's.", "An elastically stable crystal can still have unstable vibrations.", "The values leave out spin–orbit coupling.", "The remaining notes are on the crystal's structure and ground state.", "r²SCAN puts Cu's and Ag's filled d levels too high, so such a compound's gap is typically 0.8 to 1.5 eV too narrow, and can close."], "structure": {"cell": {"a": 10.37, "c": 12.42}, "sites": [["Ag", "6a", 0, 0, 0.25], ["Ba", "18e", 0.348, 0, 0.25], ["Bi", "6b", 0, 0, 0], ["O", "36f", 0.02, 0.1765, 0.4009]], "relaxed_in": "r²SCAN", "starting_structure": "a guess, made by putting other elements into another crystal's structure, and relaxing or resizing it with learned potentials"}, "values": {"bulk_modulus_GPa": 86.9, "shear_modulus_GPa": 33.0, "young_modulus_GPa": 88.0, "poisson_ratio": 0.33, "elastically_stable": true, "elastic_constants_GPa": {"C11": 134, "C12": 66.5, "C13": 53.2, "C33": 171, "C44": 26.3, "C14": -6.6}, "density_g_per_cm3": 7.11, "hydrostatic_bulk_modulus_GPa": 86.7, "bulk_modulus_bounds_GPa": [86.7, 87.2], "shear_modulus_bounds_GPa": [31.1, 35.0], "universal_anisotropy_index": 0.63, "bulk_over_shear_modulus": 2.63, "young_moduli_along_x_y_z_GPa": [92.8, 92.8, 142], "linear_compressibilities_along_x_y_z_per_TPa": [4.11, 4.11, 3.3], "longitudinal_sound_speed_km_per_s": 4.29, "transverse_sound_speed_km_per_s": 2.16, "mean_sound_speed_km_per_s": 2.42, "debye_temperature_K": 277, "minimum_lattice_thermal_conductivity_W_per_m_K": 0.71}, "ground_state": {"method": "r²SCAN", "program": "dft", "energy_above_hull_meV_per_atom": 0, "magnetic_order": "none"}, "run_times": {"this_property": ["r²SCAN relaxation in a fixed cell for the elastic constants, 5 runs (22 atoms, 54 k-points): from 8 s (1 step) to 24 s (5 steps) on 16 vCPUs (AMD EPYC), summing to 93 s."]}}